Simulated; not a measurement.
{"film": "amorphous InGaZnO₄ (cooled at 270 K/ps)", "defect": "one F in place of an O", "series": "F atoms in place of O in amorphous InGaZnO₄ (cooled at 270 K/ps), from site to site", "method": "Plane-wave PAW DFT in our DFT code, at the one k-point (¼, ¼, ¼) and at the film's own fixed lattice. r²SCAN found the structures, with the middle of a smooth cutoff at 330 eV in the searches and then at 540 eV. HSE06, DD-PBE0 and HISS are single points at those structures, at 510 eV. DD-PBE0 has 1/ε∞ = 0.279 of exact exchange, by the film's calculated ε∞, and HISS is a double range-separated hybrid. An even number of electrons was relaxed without spin, and then tested for a lower magnetic state in r²SCAN, but not in the hybrids. \"HSE06, relaxed\" is no single point, but has each structure converged again in HSE06. At each charge DFT relaxed starting structures about the site. Where a first round of those gave a form of the wanted sort, with an even number of electrons, a learned potential proposed more. The lowest form of that sort was taken, which needn't be the lowest in the cell. Where hops were searched, it then settled, step by step, into any lower minimum that it reaches with its charge kept, either over less than 0.2 eV or, if that minimum is no hop away, by a way no higher than its lowest hop. The film wasn't annealed about it. At +1 it's the ion F⁻ at the chosen O's site, or within 2.5 Å of it. At −1, r²SCAN searched for a form that traps two further electrons on metals, of which one lies within 4.2 Å of that site or of the ion. Where there is none, or the level (+1/−1) lies over the conduction edge, it's a shallow donor as far as this search shows, and any such trap is at most metastable. Its starts had the ion at or beside its site, so that form and level are for an ion that has had no time to diffuse away. Parting into a neutral vacancy and a distant ion is often lower, and is estimated apart, where both were calculated. That adds the vacancy's formation energy to that of the added ion that is its cell's lowest in r²SCAN, with no interaction or barrier. Charge 0 wasn't searched, since all three traps of one electron that we tested gave it to the band in a larger cell. A hop moves the defect by over 1.5 Å, or changes which anions are bonded to each other. It keeps its charge all the way, and in r²SCAN has a barrier back of at least 0.15 eV. Ways on which the charge leaves for a band weren't aimed at, and don't count. A move of under 2.5 Å counts only if the ion both loses a metal and gains one. Changing places with an O was hardly searched. A hop may only cross the void that it's in, and leaving that can take several times as much, so the lowest doesn't show how mobile it is. Its hops were aimed at places between the film's atoms. Most leave its own site vacant, though an O may move in. Those by way of a second vacancy, which may be far lower, weren't searched. A hop's barrier is r²SCAN's highest saddle over the start, with no zero-point energy or correction for images. Where it has several, those within 0.1 eV of that one were tested too, and some lower ones, as where its prefactor is large. Its rate adds the waiting time over any of them that lengthens the wait by a quarter or more in some method. An untested one may still be the slowest. A rate is along that one way, and counts no time in any minimum but the start. A hop's end may fall further. A single hop may be undone, so these aren't the activation energies of diffusion. Climbing-image nudged elastic bands (NEBs) ran towards the likeliest neighbouring minima. A saddle was sought at each hump, and any that converged was relaxed down both sides, until saddles, or NEBs with no hump, joined the two ends, or a few rounds had run. The lowest hops found are given, with each sort of end in turn. Rates are from harmonic transition-state theory with quantum modes and no thermal expansion, times Skodje and Truhlar's tunnelling factor for a parabolic barrier. A prefactor is one saddle's rate divided by exp(−barrier/kT), so it includes the zero-point energy, which the barrier leaves out. Every method's rate has r²SCAN's prefactor, in which any other mode within 15 cm⁻¹ of zero counts as 15. The modes are the whole cell's, at the lower cutoff. Structures and charges are r²SCAN's. A way that was still unjoined after a few rounds of NEBs was dropped, unless those put it under every joined hop, in which case more were run. In, Ga and Zn count as bonded to O, F or N within 2.65, 2.35 and 2.5 Å, and to Cl within 0.35 more. Two anions are bonded within 2.1 Å, or 2.3 with Cl. A metal's count of O leaves out an added O₂. Its bond to O is broken or made if it passes that length by 0.15 Å on both sides.", "film's_making": "The film is modelled by 8 cubic, periodic and stoichiometric cells of 168 atoms, with no surface and no hydrogen of their own. A learned potential cooled each from a melt, at 270 K/ps from 1,900 to 700 K, at no pressure. r²SCAN relaxed the cells to zero pressure, though a cube keeps a shear stress of about 1 GPa, and aged them: it put a vacancy (neutral, and +2) or a proton at each O, or a hydride beside each metal atom, relaxed, undid that and relaxed again, and kept any form that was over 0.04 eV lower with no O–O or metal–metal bond. A wider search can still find lower ones. A sputtered or ALD film isn't made so, and its structure may differ.", "known_errors": "At 14 sites of seven such defects in two compositions, r²SCAN's search was repeated with about twice the starts and paths. Two, of F and Cl in an O's place, found lower starts and hadn't ended. Of the others' 14 lowest barriers, eight stayed within 0.05 eV, and six fell, by 3 to 23%, so a lower hop is often missed. Converged again in cells four times as large, in r²SCAN at the lower cutoff, 13 barriers moved by 0.06 eV (root mean square; 4% of their mean), and one of them by about 20%. Another, which moves 26 atoms, didn't converge there. At the same structures, 94 r²SCAN barriers, none of them O₂'s, differed in VASP by 0.05 eV (root mean square; 4% of their mean), and the oxide ion's by 9%. Against the RPA at the same structures, 131 barriers of F, Cl, N₂ and the oxide ion differed by 8% in r²SCAN, 4% in HSE06, 5% in DD-PBE0 and 14% in HISS (root mean squares, over their mean of 1.3 eV). These defects' prefactors weren't tested, and nor was the harmonic approximation.", "lab_check": "We know of no measured barrier or rate that is surely this defect's, so these values are unchecked.", "cell": {"atoms": "In24 Ga24 Zn24 O96", "side_Å": 12.91, "film's_density_g/cm³": 5.75}, "site": "cell 6, site 118 (In2Ga), an O that was chosen at random, apart from its cell's others", "charges": [{"charge": "+1", "start": {"it_is": "a fluoride ion", "its_anions": [{"atom": "F", "its_metals_(and_how_many_O_each_has)": "Ga at 1.90 Å (4 O), In at 2.24 Å (5 O)", "Bader_charge_e": -0.78}]}, "search": "18 relaxations at neighbouring places, 10 NEBs and 13 saddles, some of which may be the same", "hops": [{"hop": "F moves to another place", "its_move_Å": 2.36, "its_metals": {"kept": "Ga", "lost": "In", "gained": "In2"}, "from_its_site_at_the_start_and_the_end_Å": [0.7, 2.6], "an_O_ends_within_1_Å_of_where_it_was": false, "saddles_on_the_way": 2, "film's_change": {"furthest_move": "F by 2.36 Å", "move_over_0.5_Å": "1 F, 3 O and 3 Zn", "bonds_broken": "1 In–O and 4 Zn–O", "bonds_made": "1 In–O and 3 Zn–O"}, "saddle": {"its_unstable_mode_moves_most": "F", "its_anions": [{"atom": "F", "its_metals_(and_how_many_O_each_has)": "Ga at 1.89 Å (4 O), In at 2.26 Å (4 O)", "Bader_charge_e": -0.79}], "atoms_within_3.5_Å_of_the_moving_F_xyz": "F 0.00 0.00 0.00; Ga 1.71 -0.81 0.01; In 0.62 1.93 -0.99; O 2.36 0.88 -0.55; O -1.89 0.83 1.58; O 1.36 -1.33 -1.86; O -1.38 1.77 -1.53; O 1.45 -1.25 1.95; Ga -2.38 -0.89 1.26; O -2.27 -1.66 -0.49; In -0.64 -2.01 -2.28; Zn -2.71 1.56 -0.04; O -1.56 -2.33 1.99", "imaginary_wavenumber_cm⁻¹": 56}, "end": {"it_is": "a fluoride ion", "its_anions": [{"atom": "F", "its_metals_(and_how_many_O_each_has)": "Ga at 1.98 Å (4 O), In at 2.26 Å (4 O), In at 2.44 Å (5 O)", "Bader_charge_e": -0.79}]}, "end_over_the_start_eV": {"r²SCAN": 0.17, "HSE06": 0.08, "DD-PBE0": 0.04, "HISS": -0.08, "HSE06, relaxed": 0.12}, "barrier_eV": {"r²SCAN": 0.34, "HSE06": 0.23, "DD-PBE0": 0.2, "HISS": 0.06, "HSE06, relaxed": 0.28}, "barrier's_range_across_methods": {"eV": 0.28, "percent_of_their_mean": 125}, "zero-point_change_eV": 0.07, "rates": {"100 °C": {"prefactor_THz": 0.23, "log10_of_the_rate_per_second": {"r²SCAN": 6.8, "HSE06": 8.2, "DD-PBE0": 8.7, "HSE06, relaxed": 7.6}, "range_in_decades": 1.9}, "250 °C": {"prefactor_THz": 0.33, "log10_of_the_rate_per_second": {"r²SCAN": 8.3, "HSE06": 9.3, "DD-PBE0": 9.6, "HSE06, relaxed": 8.8}, "range_in_decades": 1.4}, "400 °C": {"prefactor_THz": 0.38, "log10_of_the_rate_per_second": {"r²SCAN": 9.1, "HSE06": 9.8, "DD-PBE0": 10.1, "HSE06, relaxed": 9.5}, "range_in_decades": 1.1}}, "notes": ["No rate is given where the highest saddle counted, with its zero-point energy, is under 2kT, or where it would pass kT/h, as the theory then fails."]}], "barriers_of_the_other_hops_that_were_found,_in_r²SCAN_at_the_lower_cutoff_eV": [2.29, 2.33], "notes": ["r²SCAN's search also met a minimum 0.22 eV under the start, with the defect 3.4 Å away and 8 of the atoms moved by over 0.5 Å."]}], "note_on_the_runs": "A run of rough relaxations has up to four, with the time of all and the steps of the longest.", "run_times": ["rough r²SCAN relaxations of a search, in our DFT code, 5 runs (168 atoms): 609 to 2,345 s each on 4 vCPUs (AMD EPYC, Intel Xeon).", "rough r²SCAN bands, with their saddles and descents, in our DFT code, 10 runs (168 atoms): 406 to 6,683 s each on 4 vCPUs (AMD EPYC, Intel Xeon).", "r²SCAN saddle search and single point, in our DFT code (168 atoms): 487 s on 8 vCPUs (Intel Xeon).", "single points in HSE06, DD-PBE0, HISS, with the search for lower states, in our DFT code, 2 runs (168 atoms): 43 to 51 s each on one H100.", "HSE06 saddle search and single point, in our DFT code (168 atoms): 36 s on one H100.", "r²SCAN relaxation and single point, in our DFT code (168 atoms): 373 s on 8 vCPUs (Intel Xeon).", "HSE06 relaxation and single point, in our DFT code (168 atoms): 26 s on one H100.", "the whole cell's rough r²SCAN force constants, by finite differences, in our DFT code, 3 runs (168 atoms): 225 to 234 s each on one H100.", "single points in r²SCAN, HSE06, DD-PBE0, HISS, with the search for lower states, in our DFT code, 2 runs (168 atoms): 44 s each on one H100."]}